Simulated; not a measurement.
{"property": "structure and energy of a dislocation's core", "host": "BAs", "host_structure": "zinc-blende", "dislocation": "Frank partial of interstitial type", "burgers_vector": "1/3⟨111⟩, 2.76 Å long", "line": "⟨110⟩", "fault_plane": "{111}", "form": "B core: a bonding that the learned potential proposed; As core: 5/7 ring, with every atom fourfold (rings as seen along the line)", "series": "The Frank partial of interstitial type by host and by form, and the dislocations of BAs.", "cell": "A periodic cell of 312 atoms, 6.8 Å long along the line, has two straight dislocations of opposite sign, joined by a ribbon of extrinsic stacking fault. Each lies 17 Å from the nearest other, and the cell was strained to cancel its mean stress, except along the line. The two cores are chemically unlike, and can carry opposite charges, which shifts each one's electrostatic potential.", "method": "Plane-wave PAW DFT, at 0 K, with no vibrations or spin–orbit coupling. Every run has a cutoff of 330 eV (the middle of its fade, and below the program's default for many elements), with the DFT code's larger frozen core for As, and Gaussian smearing of 0.01 eV. r²SCAN relaxed the structures, at its own lattice. The values in HSE06 and a dielectric-dependent r²SCAN hybrid (10.7% exact exchange, which is 1/ε∞ in r²SCAN) are single points on those. Each supercell's energy follows the DFT code's search for lower electronic states, magnetic ones included. Forces are under 0.005 eV/Å on a 1×1×2 k-mesh that is shifted by a quarter step. The final energies and bands are on Γ-centred meshes, of 1×1×6 in r²SCAN, and 1×1×4 in HSE06 and the dielectric-dependent r²SCAN hybrid.", "search": "Classical potentials, fitted to other crystals of this sort or to this one, relaxed 7854 starts from elasticity, some after heating. DFT relaxed 3 of their low or well-known forms. The learned potential PET-MAD then relaxed 480 random leaps from the lowest, and DFT relaxed 5 of its other forms. Only neutral, stoichiometric cells of this period were tried.", "definition": "Energies are for each Å of one dislocation, as the mean of the two. The excess is over the same atoms in the perfect crystal, and depends on this cell. The core's energy is that less the array's anisotropic elastic energy and the fault's, such that a lone dipole of width d along x has 2 E_core + 2 K ln(d/b) + γd. So it depends on the choice of b as the core's radius. The excess volume is the cell's over the crystal's for the same atoms, at the crystal's length along the line. Forms are compared by the core's energy, with r²SCAN's elastic and fault energies in every method.", "known_errors": "This kind of calculation missed its check against measurements. Only 4 of 11 HSE06 level depths were within a factor of 1.5 (median error 61%), and those of partials in CdTe, ZnSe and GaN, which charge each other in these cells, were 680–850% too deep. r²SCAN matched 9 of 11 imaged forms, no better than guessing, missing AlN's edge and GaN's mixed core. Two spacings in CdTe were 1% and 11% too wide. Energies and bond lengths are unchecked. For the lowest forms of 12 partials and Lomer dislocations, a cell with 1.8 times the atoms changed the core's energy by 0.005 eV/Å (2%) on average, and the array's HSE06 gap by 0.05 eV (5%). Split and metallic cores can change several times as much. In 19 random cases, twice as many leaps from another seed found a lower form twice, by up to 0.015 eV/Å (4%), and once missed the first search's, by 0.07 eV/Å (12%). In 58 tests of r²SCAN, PBEsol and RPBE on small cells, these settings gave forces within 0.5% of those at 600 eV with the default cores.", "doubts": ["Some of these results are doubtful; see the notes after them."], "excess_energy_eV_per_ang": {"r²SCAN": 1.911, "HSE06": 1.959, "dielectric-dependent r²SCAN hybrid": 1.982}, "agreement": "They span 0.071 eV/Å, or 4% of their mean size.", "in_r²SCAN": {"core_energy_eV_per_ang": 1.484, "elastic_energy_eV_per_ang": 0.407, "prefactor_K_eV_per_ang": 0.612, "fault_energy_mJ_per_m2": 37, "excess_volume_ang3_per_ang": 3.2, "crystal": {"lattice_ang": {"a": 4.785}, "stiffness_GPa": {"C11": 289, "C12": 66, "C44": 157}}}, "forms": {"energy_over_r²SCAN's_lowest_form_eV_per_ang": {"B core: a bonding that the learned potential proposed; As core: 5/7 ring, with every atom fourfold (rings as seen along the line)": {"r²SCAN": 0.0, "HSE06": 0.0, "dielectric-dependent r²SCAN hybrid": 0.0}, "B core: a bonding that a classical potential proposed; As core: 5/7 ring, with every atom fourfold (rings as seen along the line)": {"r²SCAN": 0.004, "HSE06": 0.003, "dielectric-dependent r²SCAN hybrid": 0.001}, "5/7 ring, with every atom fourfold (rings as seen along the line)": {"r²SCAN": 0.04, "HSE06": 0.046, "dielectric-dependent r²SCAN hybrid": 0.043}}, "agreement": "No method puts another form more than 0.005 eV/Å below r²SCAN's lowest."}, "Kohn_Sham_levels": {"about": "In eV above the perfect crystal's valence edge, as the potential at the atoms farthest from the cores places it, and at the mesh's k-points. Each lowest_empty_level includes any fall that r²SCAN finds on a mesh with 3×3 points across the line, which catches valleys away from Γ. They include the shifts from the array's strain and its fault. Where has_gap is false, bands overlap or are partly filled. bands has up to four filled and four empty ones that reach into the gap (in a magnetic cell each is one spin's), each as its lowest and highest level, its filling, and at its end nearest mid-gap its shares within 2.3 bonds of the B core and the As core (where an even spread gives 0.11).", "r²SCAN": {"crystal's_gap": 1.4, "highest_filled_level": 0.71, "lowest_empty_level": 0.77, "has_gap": true}, "HSE06": {"crystal's_gap": 1.84, "highest_filled_level": 0.9, "lowest_empty_level": 1.21, "has_gap": true, "sum_of_the_moments'_sizes_muB": 0.5, "bands": [[-0.3, 0.1, 1.0, 0.12, 0.16], [-0.3, 0.1, 1.0, 0.13, 0.1], [0.13, 0.89, 1.0, 0.0, 0.86], [0.13, 0.9, 1.0, 0.0, 0.86], [1.23, 1.3, 0.0, 0.86, 0.01], [1.23, 1.3, 0.0, 0.86, 0.01], [1.24, 1.57, 0.0, 0.01, 0.85], [1.25, 1.57, 0.0, 0.01, 0.85]]}, "dielectric-dependent r²SCAN hybrid": {"crystal's_gap": 1.9, "highest_filled_level": 0.78, "lowest_empty_level": 1.24, "has_gap": true, "sum_of_the_moments'_sizes_muB": 0.54}}, "structure_in_r²SCAN": {"about": "z is along the line, and y normal to {111}. The atoms nearest to a core are given as element, x, y and z in Å from its middle, and Löwdin charge in e (less the cell's mean). Atoms count as bonded within 1.2 times the crystal's bond, and like ones that share no unlike neighbour within 1.22 times their covalent radii's sum and 1.4 bonds (1.5 if both lack a neighbour). A core is named after the element of most of its oddly bonded atoms.", "cell_ang": [[17.68, -17.93, -0.04], [17.89, 17.93, -0.03], [0.0, 0.0, 6.77]], "B core": {"period_ang": 6.77, "in_6.77_ang_of_line": {"rings_of_3_4_5_or_7_atoms": {"3": 2, "4": 1, "5": 7, "7": 8}, "atoms_without_their_four_usual_neighbours": {"B bonded to 2 As and 2 B": 2, "B bonded to 2 As and 3 B": 2}}, "shortest_and_longest_bonds_ang": {"B–As": [1.95, 2.34], "B–B": [1.65, 1.98]}, "least_and_greatest_bond_angle_deg": [52, 144], "least_and_greatest_Voronoi_volume_percent_over_the_crystal's": [-23.4, 19.1], "electron's_potential_energy_around_it_over_the_far_atoms'_eV": 0.05, "atoms": ["B -0.12 -0.44 3.24 -0.34", "B -0.29 -0.51 5.11 -0.26", "B 0.40 0.84 4.45 -0.42", "B 0.51 0.91 2.48 -0.29", "As 1.15 -1.79 6.44 0.44", "As -1.92 -1.00 2.09 0.51", "As 1.34 -1.88 3.17 0.64", "As 2.30 0.55 1.64 0.64", "As -2.14 -1.07 5.33 0.58", "As 2.35 0.55 4.90 0.70", "B 2.24 -1.39 1.43 -0.61", "B 2.36 -1.41 4.87 -0.64", "As 0.08 2.77 5.04 0.62", "As 0.08 2.78 1.83 0.59", "B -2.86 -0.17 0.29 -0.49", "B -3.04 -0.21 3.63 -0.51", "B -0.92 3.13 0.05 -0.53", "B 3.07 1.26 6.68 -0.63", "B 3.27 1.25 3.28 -0.66", "As -2.83 2.07 0.11 0.51", "B -1.02 3.36 3.44 -0.56", "As -2.87 2.11 3.50 0.47", "B -1.93 -3.23 1.84 -0.52", "B -2.01 -3.26 5.21 -0.53"]}, "As core": {"period_ang": 3.38, "in_6.77_ang_of_line": {"rings_of_3_4_5_or_7_atoms": {"5": 4, "7": 6}, "atoms_without_their_four_usual_neighbours": {"As bonded to 2 As and 2 B": 4}}, "shortest_and_longest_bonds_ang": {"B–As": [1.97, 2.37], "As–As": [2.39, 2.56]}, "least_and_greatest_bond_angle_deg": [81, 141], "least_and_greatest_Voronoi_volume_percent_over_the_crystal's": [-12.7, 18.9], "electron's_potential_energy_around_it_over_the_far_atoms'_eV": 0.04, "atoms": ["As -1.02 0.81 3.09 0.32", "As -1.02 0.82 6.47 0.31", "B 0.74 1.30 1.88 -0.56", "B 0.74 1.30 5.27 -0.56", "As 1.71 0.41 3.55 0.49", "As 1.71 0.41 0.16 0.49", "As -1.82 -0.80 4.91 0.35", "As -1.82 -0.80 1.52 0.35", "B 1.52 -1.95 0.05 -0.49", "B 1.52 -1.95 3.43 -0.49", "B -1.50 -2.76 5.09 -0.60", "B -1.50 -2.77 1.71 -0.60", "As -0.40 -3.15 0.02 0.55", "As -0.40 -3.16 3.40 0.55", "B -2.70 2.02 3.21 -0.64", "B -2.70 2.03 6.60 -0.64", "As 0.66 3.45 1.75 0.55", "As 0.66 3.45 5.14 0.55", "As 2.53 -2.61 5.12 0.55", "As 2.53 -2.61 1.74 0.55", "B -3.75 -0.42 4.97 -0.67", "B -3.75 -0.42 1.59 -0.67", "B 3.69 1.04 3.48 -0.57", "B 3.69 1.04 0.10 -0.57"]}}, "notes_on_the_results": {"doubts": ["In r²SCAN this cell has little or no gap, so its energy and structure may depend on the few k-points along the line, and a hybrid's gap or moments there can be false."]}, "run_times": ["r²SCAN relaxations of a clean dipole's atoms and cell, in the DFT code, 6 runs (312 atoms): 719 to 1,178 s each on 8 vCPUs (AMD EPYC).", "r²SCAN band edges of a clean dipole, in the DFT code, 2 runs (312 atoms): 34 to 45 s each on 16 vCPUs (AMD EPYC).", "r²SCAN band edges of a clean dipole, in the DFT code (312 atoms): 17 s on one H200.", "r²SCAN single point of a clean dipole, with a search for lower electronic states, in the DFT code (312 atoms): 876 s on 16 vCPUs (AMD EPYC).", "HSE06 single point of a clean dipole, with a search for lower electronic states, in the DFT code (312 atoms): 41 s on one H200.", "dielectric-dependent r²SCAN hybrid single point of a clean dipole, with a search for lower electronic states, in the DFT code (312 atoms): 76 s on one H200.", "r²SCAN relaxations of the stacking fault alone, in the DFT code (14 atoms): 28 s on 8 vCPUs (AMD EPYC).", "a search for other forms of the cores, with the learned potential PET-MAD, 3 runs (312 atoms): 327 to 904 s each on 16 vCPUs (AMD EPYC, Intel Xeon).", "r²SCAN single point of the perfect supercell, with a search for lower electronic states, in the DFT code (288 atoms): 108 s on 16 vCPUs (AMD EPYC).", "HSE06 single point of the perfect supercell, with a search for lower electronic states, in the DFT code (288 atoms): 19 s on one H100.", "dielectric-dependent r²SCAN hybrid single point of the perfect supercell, with a search for lower electronic states, in the DFT code (288 atoms): 28 s on one H200."]}